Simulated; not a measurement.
{"series": "Single impacts of Ar on a monolayer of WSe₂, along the normal, aimed at a point 0.1 Å from the middle of the widest gap between the top atoms", "what_changes": "the impact's energy", "about": "These values are gathered from the members' own records, and the series may have further members that aren't given here. A pair of members is compared in the methods that have both. The methods disagree on it if two put it in opposite orders, each by more than any stated margin, and it's otherwise too close to tell if one is within that margin. Signs are counted likewise. A percentage is null where the mean size is within the margin. Agreement between methods doesn't show that they're right.", "quantities": [{"quantity": "the share of its energy that the projectile takes away, in %", "methods_and_checks": ["Each value is from one trajectory of a neutral atom into a slab at rest, by Born–Oppenheimer dynamics in VASP in the functional that is named. It hasn't been checked against measurements. The periodic cells are small, which can change what leaves and the damage. Such cells were tested against much larger ones with Ar, on a learned potential. Where either cell lost an atom off its top, both lost as many in about 70%. The counts of broken bonds differed by 28% of their mean. Bonds are judged by distance."], "members": [{"member": "25 eV", "note": "In r²SCAN: The Ar is reflected, and keeps 4.86 eV (19.4% of its energy). Nothing else leaves within 318 fs. No bond is left broken or new.", "r²SCAN": 19.4}, {"member": "35 eV", "note": "In r²SCAN: The Ar goes right through the slab, and keeps 10.46 eV (29.9% of its energy). Nothing else leaves within 384 fs. No bond is left broken or new.", "r²SCAN": 29.9, "PBEsol": 13.8, "RPBE": 31.6}, {"member": "50 eV", "note": "In r²SCAN: The Ar goes right through the slab, and keeps 25.51 eV (51.0% of its energy). Nothing else leaves within 475 fs. No bond is left broken or new.", "r²SCAN": 51.0}]}, {"quantity": "the greatest kinetic energy of any of the slab's atoms, in eV", "methods_and_checks": ["Each value is from one trajectory of a neutral atom into a slab at rest, by Born–Oppenheimer dynamics in VASP in the functional that is named. It hasn't been checked against measurements."], "members": [{"member": "25 eV", "r²SCAN": 2.3}, {"member": "35 eV", "r²SCAN": 2.53, "PBEsol": 2.66, "RPBE": 2.56}, {"member": "50 eV", "r²SCAN": 2.53}]}, {"quantity": "the potential energy at the step with the greatest force on the projectile, in eV", "methods_and_checks": ["Single points in VASP on structures from one r²SCAN trajectory for each member, counted from the slab at rest and the projectile far away. All the methods share those structures, and what an impact leaves is partly chance, so their agreement doesn't make a jump between members a trend. No such energy has been checked against a measurement."], "members": [{"member": "25 eV", "r²SCAN": 12.12, "r²SCAN+rVV10": 11.93, "PBEsol": 11.08, "RPBE": 12.53}, {"member": "35 eV", "r²SCAN": 12.72, "r²SCAN+rVV10": 12.53, "PBEsol": 11.66, "RPBE": 13.11}, {"member": "50 eV", "r²SCAN": 14.94, "r²SCAN+rVV10": 14.75, "PBEsol": 13.78, "RPBE": 15.32}], "agreement": {"margin": 0.2, "all methods": {"on_each_member's_sign": {"agree": 3, "disagree": 0}, "on_each_pair's_order": {"agree": 3, "disagree": 0}}, "r²SCAN+rVV10 against r²SCAN": {"on_each_member's_sign": {"agree": 3, "disagree": 0}, "on_each_pair's_order": {"agree": 3, "disagree": 0}, "mean_difference": -0.19, "mean_absolute_difference_as_percent_of_the_mean_size": 1.4, "mean_absolute_difference_in_changes_between_members_as_percent_of_their_mean_size": 0.0}, "PBEsol against r²SCAN": {"on_each_member's_sign": {"agree": 3, "disagree": 0}, "on_each_pair's_order": {"agree": 3, "disagree": 0}, "mean_difference": -1.09, "mean_absolute_difference_as_percent_of_the_mean_size": 8.2, "mean_absolute_difference_in_changes_between_members_as_percent_of_their_mean_size": 4.3}, "RPBE against r²SCAN": {"on_each_member's_sign": {"agree": 3, "disagree": 0}, "on_each_pair's_order": {"agree": 3, "disagree": 0}, "mean_difference": 0.393, "mean_absolute_difference_as_percent_of_the_mean_size": 3.0, "mean_absolute_difference_in_changes_between_members_as_percent_of_their_mean_size": 1.1}}}]}